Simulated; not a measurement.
{"series": "Nb clusters on hydroxylated α-Al₂O₃(0001), with 15.3 bridging OH per nm²", "what_changes": "the number of atoms", "about": "These values are gathered from the members' own records, and the series may have further members that aren't given here. A pair of members is compared in the methods that have both. The methods disagree on it if two put it in opposite orders, each by more than any stated margin, and it's otherwise too close to tell if one is within that margin. Signs are counted likewise. A percentage is null where the mean size is within the margin. Agreement between methods doesn't show that they're right.", "quantities": [{"quantity": "heaped less flat, for the whole cluster (positive if flat is lower), in eV", "methods_and_checks": ["Slab DFT in our DFT code, on the lowest flat and heaped clusters that a search with learned potentials and DFT found. Each semilocal method relaxed those, and any hybrid's or VASP's values are single points. A positive binding is a gain. One that breaks or much stretches a bond of the slab counts as reacted, and is used only where no other was found, or where most clusters react. A cluster is heaped if an atom sits on top of others, or stands over 1.2 Å above one and clearly further from the slab, so an upright one counts. Any other is called flat, and can be tilted, puckered or even three-dimensional. Either may be a saddle. This method missed our own marks against measurements. In r²SCAN+rVV10, dimers' binding on metals had a median error of 47% (0.09 eV; always guessing the measured median gives 34%), too strong in 6 of 14, with the right sign in 10 of 11 changes over 0.1 eV. Lone atoms' binding, nearly all on metals, had a median error of 26% (0.53 eV; always guessing the measured median gives 15%), too strong in 21 of 26, with the right sign in 48 of 62 changes over 0.1 eV. Whether the flat cluster of six is the lower gave the observed wetting in 50 of 59 pairs, and wrongly said 'wets' in 9 and 'does not wet' in 0, while guessing that metals alone are wetted gets 50. No nitride, silica or passivated face was among these. The search can miss a form's lowest cluster, and the slab, its mesh or a sheet's cell can be too small. A search of twice the effort from another seed, on 25 random pairs whose surface mostly stays intact, ended over 0.1 eV lower for 8 of 129 structures and as much higher for 1 (by at most 1.2 eV, or 11% of that one's binding against free atoms). It found 6 forms that the first hadn't, and missed 3. With a denser mesh (and a metal one layer thicker) or a wider sheet, the binding per atom of 12 clusters of four against free atoms moved by at most 0.09 eV (2%). Heaped less flat moved by at most 0.11 eV (10% of its mean size), but for one case whose new search missed the lowest heap, by 2.0 eV."], "members": [{"member": "2 atoms", "note": "A reacted structure lies 1.7 eV lower in r²SCAN+rVV10. Its own record lists doubts.", "r²SCAN+rVV10": 0.41, "PBEsol": 0.5, "rev-vdW-DF2": 0.54, "HSE06+D3(BJ)": 0.39}, {"member": "3 atoms", "note": "A reacted structure lies 2.2 eV lower in r²SCAN+rVV10. Its own record lists doubts.", "r²SCAN+rVV10": -0.01, "PBEsol": -0.25, "rev-vdW-DF2": -0.19}, {"member": "4 atoms", "note": "A reacted structure lies 1.6 eV lower in r²SCAN+rVV10. Its own record lists doubts.", "r²SCAN+rVV10": 0.01, "PBEsol": -0.06, "rev-vdW-DF2": -0.2, "HSE06+D3(BJ)": 0.03}, {"member": "5 atoms", "note": "A reacted structure lies 1.9 eV lower in r²SCAN+rVV10. Its own record lists doubts.", "r²SCAN+rVV10": -2.2, "PBEsol": -2.26, "rev-vdW-DF2": -2.34}, {"member": "6 atoms", "note": "Its flat form's atoms differ in height by 1.1 Å, so that form isn't a level layer. A reacted structure lies 1.6 eV lower in r²SCAN+rVV10. Its own record lists doubts.", "r²SCAN+rVV10": -2.2, "PBEsol": -2.29, "rev-vdW-DF2": -2.2, "HSE06+D3(BJ)": -2.26}], "agreement": {"margin": 0.05, "all methods": {"on_each_member's_sign": {"agree": 3, "disagree": 0, "too_close_to_tell": 2}, "on_each_pair's_order": {"agree": 8, "disagree": 0, "too_close_to_tell": 2}}, "PBEsol against r²SCAN+rVV10": {"on_each_member's_sign": {"agree": 3, "disagree": 0, "too_close_to_tell": 2}, "on_each_pair's_order": {"agree": 8, "disagree": 0, "too_close_to_tell": 2}, "mean_difference": -0.074, "mean_absolute_difference_as_percent_of_the_mean_size": 11.4, "mean_absolute_difference_in_changes_between_members_as_percent_of_their_mean_size": 9.3}, "rev-vdW-DF2 against r²SCAN+rVV10": {"on_each_member's_sign": {"agree": 3, "disagree": 0, "too_close_to_tell": 2}, "on_each_pair's_order": {"agree": 8, "disagree": 0, "too_close_to_tell": 2}, "mean_difference": -0.08, "mean_absolute_difference_as_percent_of_the_mean_size": 13.7, "mean_absolute_difference_in_changes_between_members_as_percent_of_their_mean_size": 11.6}, "HSE06+D3(BJ) against r²SCAN+rVV10": {"on_each_member's_sign": {"agree": 2, "disagree": 0, "too_close_to_tell": 1}, "on_each_pair's_order": {"agree": 3, "disagree": 0}, "mean_difference": -0.02, "mean_absolute_difference_as_percent_of_the_mean_size": 3.8, "mean_absolute_difference_in_changes_between_members_as_percent_of_their_mean_size": 3.1}}}, {"quantity": "binding of the last atom, against a lone adatom, in eV", "methods_and_checks": ["Slab DFT in our DFT code, on the lowest flat and heaped clusters that a search with learned potentials and DFT found. Each semilocal method relaxed those, and any hybrid's or VASP's values are single points. A positive binding is a gain. One that breaks or much stretches a bond of the slab counts as reacted, and is used only where no other was found, or where most clusters react. A cluster is heaped if an atom sits on top of others, or stands over 1.2 Å above one and clearly further from the slab, so an upright one counts. Any other is called flat, and can be tilted, puckered or even three-dimensional. Either may be a saddle. This method missed our own marks against measurements. In r²SCAN+rVV10, dimers' binding on metals had a median error of 47% (0.09 eV; always guessing the measured median gives 34%), too strong in 6 of 14, with the right sign in 10 of 11 changes over 0.1 eV. Lone atoms' binding, nearly all on metals, had a median error of 26% (0.53 eV; always guessing the measured median gives 15%), too strong in 21 of 26, with the right sign in 48 of 62 changes over 0.1 eV. Whether the flat cluster of six is the lower gave the observed wetting in 50 of 59 pairs, and wrongly said 'wets' in 9 and 'does not wet' in 0, while guessing that metals alone are wetted gets 50. No nitride, silica or passivated face was among these. The search can miss a form's lowest cluster, and the slab, its mesh or a sheet's cell can be too small. A search of twice the effort from another seed, on 25 random pairs whose surface mostly stays intact, ended over 0.1 eV lower for 8 of 129 structures and as much higher for 1 (by at most 1.2 eV, or 11% of that one's binding against free atoms). It found 6 forms that the first hadn't, and missed 3. With a denser mesh (and a metal one layer thicker) or a wider sheet, the binding per atom of 12 clusters of four against free atoms moved by at most 0.09 eV (2%). Heaped less flat moved by at most 0.11 eV (10% of its mean size), but for one case whose new search missed the lowest heap, by 2.0 eV."], "members": [{"member": "2 atoms", "note": "A reacted structure lies 1.7 eV lower in r²SCAN+rVV10. Its own record lists doubts.", "r²SCAN+rVV10": 2.69, "PBEsol": 4.26, "rev-vdW-DF2": 3.96, "HSE06+D3(BJ)": 2.54}, {"member": "3 atoms", "note": "A reacted structure lies 2.2 eV lower in r²SCAN+rVV10. Its own record lists doubts.", "r²SCAN+rVV10": 2.57, "PBEsol": 3.77, "rev-vdW-DF2": 3.42}, {"member": "4 atoms", "note": "A reacted structure lies 1.6 eV lower in r²SCAN+rVV10. Its own record lists doubts.", "r²SCAN+rVV10": 3.56, "PBEsol": 4.5, "rev-vdW-DF2": 4.25}, {"member": "5 atoms", "note": "A reacted structure lies 1.9 eV lower in r²SCAN+rVV10. Its own record lists doubts.", "r²SCAN+rVV10": 3.98, "PBEsol": 4.95, "rev-vdW-DF2": 4.63}, {"member": "6 atoms", "note": "Its flat form's atoms differ in height by 1.1 Å, so that form isn't a level layer. A reacted structure lies 1.6 eV lower in r²SCAN+rVV10. Its own record lists doubts.", "r²SCAN+rVV10": 3.63, "PBEsol": 4.61, "rev-vdW-DF2": 4.16}], "agreement": {"margin": 0.05, "all methods": {"on_each_member's_sign": {"agree": 5, "disagree": 0}, "on_each_pair's_order": {"agree": 9, "disagree": 1}}, "PBEsol against r²SCAN+rVV10": {"on_each_member's_sign": {"agree": 5, "disagree": 0}, "on_each_pair's_order": {"agree": 10, "disagree": 0}, "mean_difference": 1.13, "mean_absolute_difference_as_percent_of_the_mean_size": 34.4, "mean_absolute_difference_in_changes_between_members_as_percent_of_their_mean_size": 39.6}, "rev-vdW-DF2 against r²SCAN+rVV10": {"on_each_member's_sign": {"agree": 5, "disagree": 0}, "on_each_pair's_order": {"agree": 9, "disagree": 1}, "mean_difference": 0.798, "mean_absolute_difference_as_percent_of_the_mean_size": 24.3, "mean_absolute_difference_in_changes_between_members_as_percent_of_their_mean_size": 44.7}}}, {"quantity": "energy per atom over the bulk metal, in eV", "methods_and_checks": ["Slab DFT in our DFT code, on the lowest flat and heaped clusters that a search with learned potentials and DFT found. Each semilocal method relaxed those, and any hybrid's or VASP's values are single points. A positive binding is a gain. One that breaks or much stretches a bond of the slab counts as reacted, and is used only where no other was found, or where most clusters react. A cluster is heaped if an atom sits on top of others, or stands over 1.2 Å above one and clearly further from the slab, so an upright one counts. Any other is called flat, and can be tilted, puckered or even three-dimensional. Either may be a saddle. This method missed our own marks against measurements. In r²SCAN+rVV10, dimers' binding on metals had a median error of 47% (0.09 eV; always guessing the measured median gives 34%), too strong in 6 of 14, with the right sign in 10 of 11 changes over 0.1 eV. Lone atoms' binding, nearly all on metals, had a median error of 26% (0.53 eV; always guessing the measured median gives 15%), too strong in 21 of 26, with the right sign in 48 of 62 changes over 0.1 eV. Whether the flat cluster of six is the lower gave the observed wetting in 50 of 59 pairs, and wrongly said 'wets' in 9 and 'does not wet' in 0, while guessing that metals alone are wetted gets 50. No nitride, silica or passivated face was among these. The search can miss a form's lowest cluster, and the slab, its mesh or a sheet's cell can be too small. A search of twice the effort from another seed, on 25 random pairs whose surface mostly stays intact, ended over 0.1 eV lower for 8 of 129 structures and as much higher for 1 (by at most 1.2 eV, or 11% of that one's binding against free atoms). It found 6 forms that the first hadn't, and missed 3. With a denser mesh (and a metal one layer thicker) or a wider sheet, the binding per atom of 12 clusters of four against free atoms moved by at most 0.09 eV (2%). Heaped less flat moved by at most 0.11 eV (10% of its mean size), but for one case whose new search missed the lowest heap, by 2.0 eV."], "members": [{"member": "2 atoms", "note": "A reacted structure lies 1.7 eV lower in r²SCAN+rVV10. Its own record lists doubts.", "r²SCAN+rVV10": 3.95, "PBEsol": 4.12, "rev-vdW-DF2": 3.89}, {"member": "3 atoms", "note": "A reacted structure lies 2.2 eV lower in r²SCAN+rVV10. Its own record lists doubts.", "r²SCAN+rVV10": 3.54, "PBEsol": 3.58, "rev-vdW-DF2": 3.41}, {"member": "4 atoms", "note": "A reacted structure lies 1.6 eV lower in r²SCAN+rVV10. Its own record lists doubts.", "r²SCAN+rVV10": 3.09, "PBEsol": 3.12, "rev-vdW-DF2": 2.96}, {"member": "5 atoms", "note": "A reacted structure lies 1.9 eV lower in r²SCAN+rVV10. Its own record lists doubts.", "r²SCAN+rVV10": 2.74, "PBEsol": 2.76, "rev-vdW-DF2": 2.61}, {"member": "6 atoms", "note": "Its flat form's atoms differ in height by 1.1 Å, so that form isn't a level layer. A reacted structure lies 1.6 eV lower in r²SCAN+rVV10. Its own record lists doubts.", "r²SCAN+rVV10": 2.56, "PBEsol": 2.57, "rev-vdW-DF2": 2.46}], "agreement": {"margin": 0.04, "all methods": {"on_each_member's_sign": {"agree": 5, "disagree": 0}, "on_each_pair's_order": {"agree": 10, "disagree": 0}}, "PBEsol against r²SCAN+rVV10": {"on_each_member's_sign": {"agree": 5, "disagree": 0}, "on_each_pair's_order": {"agree": 10, "disagree": 0}, "mean_difference": 0.054, "mean_absolute_difference_as_percent_of_the_mean_size": 1.7, "mean_absolute_difference_in_changes_between_members_as_percent_of_their_mean_size": 9.5}, "rev-vdW-DF2 against r²SCAN+rVV10": {"on_each_member's_sign": {"agree": 5, "disagree": 0}, "on_each_pair's_order": {"agree": 10, "disagree": 0}, "mean_difference": -0.11, "mean_absolute_difference_as_percent_of_the_mean_size": 3.5, "mean_absolute_difference_in_changes_between_members_as_percent_of_their_mean_size": 4.7}}}]}